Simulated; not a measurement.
{"reaction": "Ga(CH3)3 + CH3CH(CH3)OH → Ga(CH3CH(CH3)O)(CH3)2 + CH4", "what": "Protolysis in the gas: the CH3CH(CH3)O of CH3CH(CH3)OH takes the place of CH3 on Ga, and that leaves with its H.", "abbreviations": {"CH3CH(CH3)O": "isopropoxide"}, "about": "One reaction of two uncharged molecules in the gas. The first is a precursor for atomic layer or chemical vapour deposition, a fragment of one or the product of its earlier exchanges, and the other a co-reactant, etchant, by-product or radical that it may meet. Such reactions run where doses overlap, and are only analogues of those on a surface. The reaction was listed by rule, so the same pair may react faster in another way, and its molecules may never have been made. Each is taken as a monomer, though some, such as BH3 and many of Al's, dimerise. Formulas show which atoms are joined, and no multiple bonds.", "method": {"program": "PySCF 2.15.1, in Gaussian basis sets with density fitting. Elements beyond Kr have scalar-relativistic core potentials, and lighter ones no relativity.", "search": "The learned potential OrbMol-v2 searched each molecule's shapes, conformers and spins. It sought the path from random guesses with the bonds half made, and by drawing the free molecules together, and followed each saddle down on both sides. Isomers of one complex are taken to interconvert freely.", "structures": "The lowest few forms of each molecule and the lowest path's saddles were relaxed in ωB97X-D3(BJ), in def2-TZVP with def2-SVP on C and H. So were that path's intermediates, and the reactants' complex and the deepest one where the potential binds them by over 34 kJ/mol, in one whole spin. That functional also gave the harmonic vibrations (by finite differences), the dipoles, the Mayer bond orders and the Hirshfeld charges, whose free atoms are spherical, spin-restricted Hartree–Fock ones.", "energies": "Single points on those structures in def2-TZVPD, with no counterpoise correction. ωB97M-V is the main method, and each molecule has the spin that is lowest in it. Open shells are unrestricted, and so is a singlet saddle, pair's complex or molecule with a partly filled d shell, where ωB97X-D3(BJ) finds that lower. Those states were tested for stability only in that functional, from which the others start. The d⁰ molecules of Cr, Ru and Os were tested too, unless a doubt says otherwise, but are taken as open shells only where all four functionals prefer that by 8 kJ/mol or more, since exact exchange favours it. Other singlet molecules are restricted and untested. r²SCAN has no exact exchange, and usually puts barriers too low. Spin–orbit coupling is left out, but for the levels of free O, OH and halogen atoms, which are from separate first-order PBE0 runs in our DFT code.", "CCSD(T)": "On restricted Hartree–Fock orbitals with a frozen core, in def2-TZVPP, plus MP2's change on going to def2-QZVPP. It isn't extrapolated to a complete basis. Transition metals' outer s and p shells, and the d shells of Ga to Br and In to I, are correlated in these valence bases with no counterpoise correction, which overbinds their saddles and complexes (by up to 26 kJ/mol, or 39%, in a few tests in MP2).", "thermal_terms": "Ideal gases at 1 bar, of rigid rotors with unscaled harmonic vibrations, each in one conformer. The entropy of modes under about 100 cm⁻¹ is damped by Grimme's formula. All the methods share these terms.", "rates": "Transition-state theory from the free reactants over each saddle, with Eckart's tunnelling. That is in series with their meeting, as hard spheres 5 Å across, and with the products' parting, by detailed balance with such a meeting (or for a single product, with its falling apart at kT/h). They're forward rates, in the limit of high pressure, with any complex in a steady state. An error of 10 kJ/mol changes one eightfold at 300 °C. The shared entropies' error can be tenfold too, and isn't in the spread."}, "known_errors": ["Against measurements on small molecules, ωB97M-V missed three of our five marks. Its reaction enthalpies are off by 7 kJ/mol on average (8%) in 27 cases with no transition metal, which passed, and by 20 (24%) in 14 with one, which missed. Its 16 rates of abstraction are off threefold on average, which passed. Its 12 other rates are off twentyfold, and their changes between like cases by 106%, which missed. The worst are its only two of transition metals: Ti(NMe2)4 with NH3 is ten million times too slow, for no known reason, and Fe(CO)4 with H2, which changes spin, 20,000 times too fast. Its 20 activation energies are off by 7 kJ/mol (42%), which missed. In that order CCSD(T), which lacks that Ti case, is off by 6%, 16%, elevenfold, eightfold and 21%. Four more cases have no calculated rate. Nearly all the rates are of silanes and germanes, and none is of Mo, W, Ru, Rh or Ir, nor of an exchange between centres, a silylation, an addition to an oxo or a transfer of O.", "In 47 random cases with a rate, most of them small, a separate search from other random starts gave one over ten times higher in 1 (2%), by 300,000 times, and over ten times lower in 2.", "DFT refines only the potential's lowest saddle for a stage, unless that fails. "], "molecules": {"Ga(CH3)3": {"spin": "singlet", "reacting_bonds": ["Ga–C 1.97 Å, order 1.03"], "charges_e": ["Ga +0.52"], "dipole_D": 0.0, "symmetry_number": 6}, "CH3CH(CH3)OH": {"spin": "singlet", "reacting_bonds": ["H–O 0.96 Å, order 0.98"], "dipole_D": 1.7, "symmetry_number": 1}, "Ga(CH3CH(CH3)O)(CH3)2": {"spin": "singlet", "reacting_bonds": ["Ga–O 1.80 Å, order 1.02"], "charges_e": ["Ga +0.55"], "dipole_D": 1.55, "symmetry_number": 1}, "CH4": {"spin": "singlet", "reacting_bonds": ["H–C 1.10 Å, order 1.00"], "dipole_D": 0.0, "symmetry_number": 12}}, "reaction_enthalpy_at_298_K_kJ_mol": {"ωB97M-V": -89.5, "PW6B95-D3(BJ)": -92.7, "PBE0-D3(BJ)": -85.7, "r²SCAN-D4": -96.4, "CCSD(T)": -92.6, "range": "10.7 kJ/mol, 12% of their mean size", "signs": "agree"}, "of_which_zero_point_kJ_mol": -0.1, "reaction_entropy_at_298_K_J_mol_K": -32.8, "ωB97M-V_reaction_free_energy_at_1_bar_kJ_mol": {"100 °C": -76.9, "200 °C": -73.0, "300 °C": -68.9, "400 °C": -64.7}, "paths": [{"whole_spin": "singlet", "tries": 176, "path": "The lowest found. A lower one may exist.", "stages": [{"saddle_between": "the reactants' complex and the products' complex, by descents on the potential, whose saddle is like this one", "imaginary_mode_cm-1": "1385i", "enthalpy_over_the_free_reactants_at_298_K_kJ_mol": {"ωB97M-V": 29.4, "PW6B95-D3(BJ)": 31.6, "PBE0-D3(BJ)": 22.3, "r²SCAN-D4": 9.9, "CCSD(T)": 27.6, "range": "21.7 kJ/mol, 90% of their mean size", "signs": "agree"}, "of_which_zero_point_kJ_mol": -4.4, "entropy_at_298_K_J_mol_K": -179.6, "parting": ["Ga–C 2.22 Å, order 0.56", "H–O 1.22 Å, order 0.43"], "forming": ["Ga–O 2.00 Å, order 0.51", "H–C 1.43 Å, order 0.45"], "other_bonds_between_the_two": ["Ga–H 1.86 Å, order 0.12"], "charge_on_the_first_reactants_atoms_e": 0.04, "structure_Å": "Ga 0.00 0.00 0.00; C 1.12 -1.61 0.09; H 1.98 -1.44 0.76; H 1.50 -1.87 -0.90; H 0.55 -2.47 0.47; C -1.67 0.29 -1.00; H -2.47 -0.34 -0.58; H -2.00 1.34 -0.95; H -1.55 0.02 -2.06; C -0.27 0.81 2.05; H 0.48 0.73 2.85; H -0.94 1.66 2.26; H -0.90 -0.09 2.15; C 1.63 3.97 -0.12; H 2.70 3.78 -0.31; H 1.34 4.91 -0.61; H 1.48 4.07 0.96; C 0.80 2.81 -0.66; H -0.27 3.01 -0.46; C 0.98 2.61 -2.16; H 0.36 1.77 -2.53; H 2.04 2.39 -2.39; H 0.69 3.51 -2.72; O 1.18 1.61 0.02; H 0.58 1.41 1.06"}], "lowest_complexes_found": [{"what": "the reactants' complex", "enthalpy_over_the_free_reactants_at_298_K_kJ_mol": {"ωB97M-V": -56.7, "PW6B95-D3(BJ)": -50.9, "PBE0-D3(BJ)": -52.2, "r²SCAN-D4": -58.1, "range": "7.2 kJ/mol, 13% of their mean size", "signs": "agree"}, "entropy_at_298_K_J_mol_K": -166.9, "parting": ["Ga–C 1.99 Å, order 1.00", "H–O 0.97 Å, order 0.94"], "forming": ["Ga–O 2.20 Å, order 0.27", "H–C 2.78 Å, order 0.00"], "charge_on_the_first_reactants_atoms_e": -0.23}]}], "rates": {"°C": [100, 200, 300, 400], "log10_rate_constant_cm3_per_molecule_and_s": {"ωB97M-V": [-19.4, -18.6, -18.0, -17.5], "PW6B95-D3(BJ)": [-19.7, -18.8, -18.2, -17.7], "PBE0-D3(BJ)": [-18.4, -17.8, -17.3, -17.0], "r²SCAN-D4": [-16.8, -16.5, -16.2, -16.0], "CCSD(T)": [-19.1, -18.4, -17.8, -17.4], "range": [2.9, 2.3, 2.0, 1.7]}, "ωB97M-V_log10_chance_per_collision": [-9.9, -9.2, -8.6, -8.2], "ωB97M-V_limited_at_300_°C_by": "a saddle", "ωB97M-V_tunnelling_factor_at_the_highest_saddle": [3.6, 2.2, 1.7, 1.5]}, "run_times": ["search over shapes, conformers and spins, with the learned potential OrbMol-v2, 4 runs (5 to 20 atoms): 9 to 60 s each on 4 vCPUs (AMD EPYC, Intel Xeon).", "ωB97X-D3(BJ) relaxations and vibrations, and single points in four functionals, in PySCF, 3 runs (5 to 13 atoms): 15 to 341 s each on 4 vCPUs (AMD EPYC, Intel Xeon).", "ωB97X-D3(BJ) relaxations and vibrations, and single points in four functionals, in PySCF (20 atoms): 1,242 s on 8 vCPUs (Intel Xeon).", "search for a reaction's path, with the learned potential OrbMol-v2, 2 runs (25 atoms): 839 to 947 s each on 16 vCPUs (AMD EPYC).", "ωB97X-D3(BJ) saddle search and vibrations, and single points in four functionals, in PySCF (25 atoms): 2,050 s on 8 vCPUs (AMD EPYC).", "ωB97X-D3(BJ) relaxation of a complex, its vibrations, and single points in four functionals, in PySCF (25 atoms): 1,256 s on 8 vCPUs (AMD EPYC).", "CCSD(T) in a triple-zeta basis, and MP2 in that and a quadruple-zeta one, in PySCF, 2 runs (20 to 25 atoms): 2,891 to 7,947 s each on 32 vCPUs (AMD EPYC, Intel Xeon).", "CCSD(T) in a triple-zeta basis, and MP2 in that and a quadruple-zeta one, in PySCF, 2 runs (12 to 13 atoms): 253 to 567 s each on 8 vCPUs (Intel Xeon).", "CCSD(T) in a triple-zeta basis, and MP2 in that and a quadruple-zeta one, in PySCF (5 atoms): 7 s on 4 vCPUs (AMD EPYC)."]}